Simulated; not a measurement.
{"formula": "La3GdCu2O8", "space_group": "P4mm", "property": "effective masses", "method": {"name": "r²SCAN without spin–orbit coupling or phonons, as the bare bands' conductivity masses, averaged over each edge's carriers at 300 K", "program": "The DFT code and BoltzTraP2 26.3.1", "known_error": "We have no test on magnets, whose masses depend strongly on the functional."}, "notes": ["A carrier's mass is the harmonic mean over directions.", "The distance to the next band is the least at one k-point, among the states within 0.1 eV of the edge.", "Spin–orbit coupling on its heavy atoms can change the masses markedly.", "The moments are held in their order, which a real crystal may have lost at 300 K. Another order, even of nearly the same energy, can halve or double a heavy mass.", "Values are capped at 50 mₑ. A heavier mass is only rough, and the interpolation's noise can make it far too light.", "The remaining notes are on the crystal's structure and ground state.", "r²SCAN can choose the wrong magnetic order, or give one to a crystal that really has none."], "caution": "Some of these results are doubtful; see the notes after them.", "values": {"electron_mass_mₑ": 0.78, "electron_masses_by_direction_mₑ": {"in the ab plane": 0.52, "along c": "over 50"}, "electron_density_of_states_mass_mₑ": 1.5, "effective_density_of_conduction_states_at_300_K_per_cm3": 4.5e+19, "distance_to_the_next_conduction_band_of_its_spin_eV": 0.16, "hole_mass_mₑ": 0.52, "hole_masses_by_direction_mₑ": {"in the ab plane": 0.35, "along c": "over 50"}, "hole_density_of_states_mass_mₑ": 1.7, "effective_density_of_valence_states_at_300_K_per_cm3": 5.5e+19, "distance_to_the_next_valence_band_of_its_spin_eV": 0.08}, "structure": {"cell": {"a": 3.962, "c": 12.438}, "sites": [["La", "1a", 0, 0, 0], ["La", "1a", 0, 0, 0.3019], ["La", "1b", 0.5, 0.5, 0.5097], ["Gd", "1b", 0.5, 0.5, 0.8026], ["Cu", "1a", 0, 0, 0.663], ["Cu", "1b", 0.5, 0.5, 0.1508], ["O", "2c", 0.5, 0, 0.1506], ["O", "2c", 0.5, 0, 0.4055], ["O", "2c", 0.5, 0, 0.661], ["O", "2c", 0.5, 0, 0.896]], "relaxed_in": "r²SCAN", "starting_structure": "a guess, made by putting other elements into another crystal's structure, and relaxing or resizing it with learned potentials"}, "ground_state": {"method": "r²SCAN", "program": "dft", "energy_above_hull_meV_per_atom": 6, "magnetic_order": "antiferromagnetic", "kind_of_order_is_decided_in_this_method": false}, "notes_on_the_results": {"notes": ["Electrons: 0.52 mₑ in the ab plane and over 100000 along c, with a harmonic mean of 0.78. Their density-of-states mass, with all bands and valleys, is 1.47 mₑ. At the edge's own wavevector, the next band of its spin lies 0.16 eV higher. Among the states within 0.1 eV of the edge, that vertical distance is no smaller.", "Holes: 0.35 mₑ in the ab plane and 4800 along c, with a harmonic mean of 0.52. Their density-of-states mass, with all bands and valleys, is 1.69 mₑ. At the edge's own wavevector, the next band of its spin lies 0.10 eV lower. Among the states within 0.1 eV of the edge, that vertical distance falls to about 0.08 eV.", "The gap of these bands, 0.12 eV, is well under HSE06's, 2.18, but HSE06 can overstate the gaps of such compounds, so either may be the nearer.", "The magnetic cell is twice as large as the crystal's primitive cell. That folds the bands, so the next band can be the same one, brought from another wavevector.", "The remaining notes are on the crystal's structure and ground state.", "The magnetic order is undecided, since the states that were compared may fill their orbitals differently.", "Without a U, the gap in r²SCAN of a compound with moments on an open d shell can be several times too narrow."]}, "run_times": {"this_property": ["r²SCAN single point with band energies, 8 runs (28 atoms, 100 k-points, spin-polarised): from 67 s (bands at 38 k-points) to 4.5 min (bands at 249 k-points) on 16 vCPUs (Intel Xeon), summing to 29 min.", "BoltzTraP2, band interpolation and Boltzmann transport (28 atoms, 12 bands, 655 irreducible k-points): 12 s on 4 vCPUs (AMD EPYC).", "Together these used 7.6 vCPU-hours."]}}